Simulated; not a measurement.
{"material": "P-4m2 AlInP₂(112) [zincblende (110)] on P4₂/mnm CoF₂(100)", "family": "junctions of semiconductors and insulators", "design": {"substrate": "CoF2", "film": "AlInP2", "fit": 1}, "method": "One abrupt interface between two stoichiometric slabs in vacuum, at 0 K, with the film strained to the substrate. Indices are on the axes of each space group's standard setting. Each crystal was relaxed beforehand in r²SCAN+rVV10 in VASP. The learned potential PET-MAD ranked its faces and endings, and with D3 chose the arrangement, and but for magnetic metals and some other magnets set the film's thinning and inner displacements and each slab's far face, which DFT holds as they are. r²SCAN+rVV10 in our DFT code (PAW, 480 eV, dipole correction) relaxed up to 6 Å on each side of the interface, and the same atoms of each slab alone, for up to three pairs of endings. The values are those of the pair with the highest work of separation less the cost of its two cuts, which is the potential's less what the bare slabs gain in DFT. Band edges are those of the unstrained bulk crystals in HSE06, plus any spin–orbit shift from r²SCAN in VASP, lined up by the atoms' potentials in each slab's middle, and followed to the interface along any field there.", "check_against_measurements": {"summary": "The valence offsets were compared with published measurements on 103 pairs, whatever face was measured, and the conduction offsets on 40, many of them derived from measured gaps. They were 0.91 and 0.93 eV off (root mean square). Half of the valence offsets were within 0.38 eV, but 19 missed by over 1 eV, and the worst by 3.9 eV. Sorted afterwards, those with a face that is said to be made neutral by a partly filled plane, or with a warning of a field, did no better than predicting no change, and those with a gap of over 6 eV were about 1.2 eV off. The work and the dipole are unchecked. About a fifth of the library was added after this comparison: most of its magnets, ordered alloys and semimetals, every crystal of over 24 atoms, and those with Pr, Nd or a noble gas.", "properties": {"valence offset": {"bar": "missed, with a mean error in a change of 0.92 eV, against a bar of 0.35 and 1.76 for predicting no change", "least_change_taken_as_resolved": "0.95 eV"}, "conduction offset": {"bar": "missed, with a mean error in a change of 0.70 eV, against a bar of 0.35 and 1.42 for predicting no change", "least_change_taken_as_resolved": "0.95 eV"}}}, "warnings": ["HSE06 can miss a magnet's gap by over 1 eV. It makes those of iron(III)'s and chromium(III)'s oxides too wide, and those of manganese(II)'s compounds too narrow.", "AlInP₂ is a small ordered cell, which stands for a crystal whose mixed atoms are usually disordered. Its gap and band edges may differ from a random one's by a few tenths of an eV.", "Nothing tests how far the two crystals would react in time, or whether this interface could be grown. Other faces, endings or oxygen contents can give very different values."], "caution": "Some of these results are doubtful; see the notes after them.", "substrate": {"formula": "CoF2", "space_group": "P4_2/mnm", "lattice_lengths_A": [4.632, 4.632, 3.179], "face": "(100)", "cells_in_the_ending": 1, "outer_planes_before_relaxing": "F, Co at 0.9 Å, F at 1.8 Å, F at 2.3 Å", "on_the_relaxed_bare_face": "each element's outermost atom lies at a depth of 0.0 Å for F and 1.0 Å for Co", "space_group_note": "The group is that without the spins. The cell was relaxed in a magnetic order of lower symmetry.", "hse06_gap_eV": 4.97, "r2scan_rvv10_gap_without_spin_orbit_coupling_eV": 1.71, "spin_orbit_coupling_included": false, "bare_ionisation_energy_eV": 8.06, "bare_electron_affinity_eV": 3.09}, "film": {"formula": "AlInP2", "space_group": "P-4m2", "lattice_lengths_A": [4.0, 4.0, 5.688], "face": "(112)", "cells_in_the_ending": 1, "outer_planes_before_relaxing": "AlInP₂, AlInP₂ at 2.1 Å", "on_the_relaxed_bare_face": "each element's outermost atom lies at a depth of 0.0 Å for P, 0.7 Å for In and 0.8 Å for Al", "note": "The lattice lengths are the unstrained crystal's, and the bare levels the strained film's.", "hse06_gap_eV": 2.19, "r2scan_rvv10_gap_without_spin_orbit_coupling_eV": 1.84, "spin_orbit_coupling_included": true, "bare_ionisation_energy_eV": 5.78, "bare_electron_affinity_eV": 3.59}, "fit": "1 cell of AlInP₂(112) on 3 of CoF₂(100), with [1-10] along [01-1], in 44.2 Å² and 108 atoms; the film is strained by +0.2% and −2.8% in the plane and +0.9% along its normal", "values": {"valence_offset_eV": 2.43, "conduction_offset_eV": -0.35, "work_of_separation_J_per_m2": 1.13, "shortest_distance_across_A": 1.78, "interface_dipole_eV": 0.15, "alignment": "straddling (type I), with the lower conduction edge in AlInP₂ and the higher valence edge in AlInP₂"}, "standard_errors": {}, "definitions": {"valence_offset_eV": "The film's valence edge less the substrate's.", "conduction_offset_eV": "The film's conduction edge less the substrate's.", "work_of_separation_J_per_m2": "The energy to part the interface into two relaxed slabs, with the film still strained.", "shortest_distance_across_A": "The shortest distance between an atom of the substrate and one of the film.", "interface_dipole_eV": "How far joining raises the film's levels against the substrate's, from where a common vacuum level puts them."}, "search": ["the learned potential PET-MAD, with D3's dispersion, relaxed 32 placings, and has a work of separation of 1.36 J/m² for this one", "CoF₂ ends, before relaxing and in one cell of its face, in F, Co at 0.9 Å, F at 1.8 Å, F at 2.3 Å", "AlInP₂ ends, before relaxing and in one cell of its face, in AlInP₂, AlInP₂ at 2.1 Å", "AlInP₂'s indices are on its ordered cell's axes, and its (112) is the (110) face of its parent zincblende", "the potential has no spin, and was given Zn in place of Co"], "other_endings": [], "bonding": "shortest distance across 1.78 Å (Al–F, the film's atom first); contacts within 1.17 times their covalent radii and 0.7 Å of both atoms' shortest: Al–F 4.5 per nm² at 1.78–2.02 Å, In–F 2.3 per nm² at 2.15 Å, P–Co 4.5 per nm² at 2.31–2.32 Å", "magnetism": ["bulk CoF₂ is antiferromagnetic, with 2.7 µB on Co, which came lowest from 7 collinear starts in VASP's r²SCAN before it was relaxed; longer and non-collinear orders weren't tried, and the real crystal's may differ", "in our DFT code's spheres, which differ from VASP's, its magnetic atoms nearest the interface have 2.4 µB on Co, against 2.5 µB on Co at the bare face; inside the slab they have 2.6 µB on Co", "CoF₂'s cells are counted as magnetic ones, and its slab's moments needn't cancel", "with spins started as in the bulk, the joined cell has 0.0 µB, and its parts 0.0"], "moments_of_the_structures_atoms_bohr_magnetons": [-0.09, -2.53, -0.01, 0.02, 2.58, 0.02, -0.02, -2.58, -0.02, 0.02, 2.58, 0.02, -0.02, -2.58, -0.02, 0.02, 2.58, 0.02, -0.02, -2.56, -0.1, 0.04, 2.44, 0.06, -0.09, -2.53, -0.01, 0.02, 2.58, 0.02, -0.02, -2.58, -0.02, 0.02, 2.58, 0.02, -0.02, -2.58, -0.02, 0.02, 2.58, 0.03, -0.02, -2.56, -0.01, 0.04, 2.4, 0.05, -0.09, -2.53, -0.01, 0.02, 2.58, 0.02, -0.02, -2.58, -0.02, 0.02, 2.58, 0.02, -0.02, -2.58, -0.02, 0.02, 2.57, 0.02, -0.02, -2.57, -0.02, 0.03, 2.53, 0.07, 0.0, 0.0, 0.0, 0.0, 0.0, 0.0, 0.0, 0.0, 0.0, 0.0, 0.0, 0.0, 0.0, 0.0, 0.0, 0.0, 0.0, 0.0, 0.0, 0.0, 0.0, 0.0, 0.0, 0.0, 0.01, 0.0, 0.0, 0.01, 0.01, 0.0, 0.0, 0.01, 0.04, 0.0, 0.0, 0.04], "structure": {"cell_A": [[3.179, 4.632, 0.0], [-6.358, 4.632, 0.0], [0.0, 0.0, 50.4]], "symbols": "F Co F F Co F F Co F F Co F F Co F F Co F F Co F F Co F F Co F F Co F F Co F F Co F F Co F F Co F F Co F F Co F F Co F F Co F F Co F F Co F F Co F F Co F F Co F F Co F P In Al P P In Al P P In Al P P In Al P P In Al P P In Al P P In Al P P In Al P P In Al P", "substrate_atoms": 72, "positions_from_the_learned_potential_A": [[-3.18, 6.33, 7.04], [-1.59, 6.9, 8.0], [-3.18, 7.96, 8.87], [-1.59, 5.59, 9.49], [-0.0, 0.0, 10.37], [-4.77, 3.7, 11.27], [-3.18, 6.02, 11.81], [-1.59, 6.95, 12.71], [-3.18, 7.86, 13.62], [-1.59, 5.54, 14.12], [-3.18, 9.26, 15.03], [-4.77, 3.72, 15.94], [-3.18, 6.04, 16.44], [-1.59, 6.95, 17.35], [-3.18, 7.86, 18.26], [-1.59, 5.54, 18.75], [0.0, 0.0, 19.66], [-4.74, 3.68, 20.57], [-3.19, 5.93, 21.16], [-1.71, 7.07, 22.05], [-3.28, 7.89, 22.86], [-1.82, 5.67, 23.53], [-3.29, 4.55, 24.48], [-3.41, 8.3, 25.55], [-0.0, 1.7, 7.04], [-4.77, 6.9, 8.0], [-0.0, 3.33, 8.87], [-4.77, 5.59, 9.49], [-0.0, 4.63, 10.37], [1.59, 3.7, 11.27], [0.0, 1.39, 11.81], [-4.77, 6.95, 12.71], [-0.0, 3.23, 13.62], [-4.77, 5.54, 14.12], [-0.0, 4.63, 15.03], [1.59, 3.72, 15.94], [0.0, 1.41, 16.44], [-4.77, 6.95, 17.35], [-0.0, 3.23, 18.26], [-4.77, 5.54, 18.75], [-0.0, 4.63, 19.66], [1.58, 3.71, 20.55], [0.05, 1.35, 21.16], [-4.72, 6.91, 22.01], [0.05, 3.31, 22.74], [-4.89, 5.6, 23.8], [-0.1, 0.93, 25.07], [0.28, 5.51, 25.73], [-0.0, 6.33, 7.04], [-1.59, 2.27, 8.0], [-3.18, 3.33, 8.87], [1.59, 5.59, 9.49], [-3.18, 4.63, 10.37], [-1.59, 3.7, 11.27], [0.0, 6.02, 11.81], [-1.59, 2.32, 12.71], [-3.18, 3.23, 13.62], [1.59, 5.54, 14.12], [-3.18, 4.63, 15.03], [-1.59, 3.72, 15.94], [0.0, 6.04, 16.44], [-1.59, 2.32, 17.35], [-3.18, 3.23, 18.26], [1.59, 5.54, 18.75], [-3.18, 4.63, 19.66], [-1.6, 3.7, 20.59], [-0.03, 5.91, 21.38], [-1.55, 2.31, 21.95], [-3.23, 3.19, 23.09], [-1.42, 1.07, 23.56], [-0.02, 4.96, 23.76], [-1.07, 3.68, 24.94], [-0.04, 2.31, 43.36], [-4.05, 6.61, 42.65], [-0.97, 4.29, 42.61], [-3.19, 4.34, 43.18], [-0.02, 5.82, 41.12], [-0.69, 1.17, 41.16], [-3.88, 3.46, 41.09], [-3.04, 8.05, 40.9], [-3.18, 4.66, 39.13], [-0.67, 4.6, 38.99], [-3.89, 6.93, 38.98], [0.12, 2.21, 38.95], [-3.17, 8.15, 37.08], [-3.85, 3.46, 37.0], [-0.69, 1.15, 36.99], [0.15, 5.71, 36.9], [0.02, 2.35, 35.06], [-3.84, 6.93, 34.98], [-0.68, 4.62, 34.96], [-3.02, 4.55, 34.88], [0.02, 5.82, 33.04], [-0.65, 1.13, 32.95], [-3.85, 3.45, 32.94], [-3.02, 8.02, 32.85], [-3.15, 4.61, 30.98], [-0.65, 4.66, 30.89], [-3.85, 6.87, 30.95], [0.16, 2.26, 30.86], [-3.07, 8.18, 29.15], [-3.77, 3.38, 28.8], [-0.71, 1.11, 28.97], [0.14, 5.6, 28.72], [0.02, 2.16, 27.01], [-3.88, 7.02, 27.15], [-0.71, 4.37, 26.63], [-3.03, 4.73, 26.75]], "relaxed_positions_A": [[-3.18, 6.33, 7.04], [-1.59, 6.9, 8.0], [-3.18, 7.96, 8.87], [-1.59, 5.59, 9.49], [-0.0, 0.0, 10.37], [-4.77, 3.7, 11.27], [-3.18, 6.02, 11.81], [-1.59, 6.95, 12.71], [-3.18, 7.86, 13.62], [-1.59, 5.54, 14.12], [-3.18, 9.26, 15.03], [-4.77, 3.72, 15.94], [-3.18, 6.04, 16.44], [-1.59, 6.95, 17.35], [-3.18, 7.86, 18.26], [-1.59, 5.54, 18.75], [0.0, 0.0, 19.66], [-4.75, 3.68, 20.51], [-3.18, 5.94, 21.13], [-1.66, 7.05, 22.03], [-3.23, 7.94, 22.77], [-1.79, 5.73, 23.52], [-3.21, 4.59, 24.45], [-3.4, 8.26, 25.52], [-0.0, 1.7, 7.04], [-4.77, 6.9, 8.0], [-0.0, 3.33, 8.87], [-4.77, 5.59, 9.49], [-0.0, 4.63, 10.37], [1.59, 3.7, 11.27], [0.0, 1.39, 11.81], [-4.77, 6.95, 12.71], [0.0, 3.23, 13.62], [-4.77, 5.54, 14.12], [0.0, 4.63, 15.03], [1.59, 3.72, 15.94], [0.0, 1.41, 16.44], [-4.77, 6.95, 17.35], [0.0, 3.23, 18.26], [-4.77, 5.54, 18.75], [0.0, 4.63, 19.66], [1.59, 3.68, 20.51], [0.02, 1.38, 21.11], [-4.73, 6.91, 22.03], [0.07, 3.34, 22.72], [-4.81, 5.64, 23.73], [-0.04, 0.84, 25.01], [0.31, 5.41, 25.72], [-0.0, 6.33, 7.04], [-1.59, 2.27, 8.0], [-3.18, 3.33, 8.87], [1.59, 5.59, 9.49], [-3.18, 4.63, 10.37], [-1.59, 3.7, 11.27], [0.0, 6.02, 11.81], [-1.59, 2.32, 12.71], [-3.18, 3.23, 13.62], [1.59, 5.54, 14.12], [-3.18, 4.63, 15.03], [-1.59, 3.72, 15.94], [0.0, 6.04, 16.44], [-1.59, 2.32, 17.35], [-3.18, 3.23, 18.26], [1.59, 5.54, 18.75], [-3.18, 4.63, 19.66], [-1.6, 3.69, 20.55], [-0.02, 5.93, 21.27], [-1.56, 2.35, 21.98], [-3.19, 3.21, 22.99], [-1.4, 1.07, 23.51], [-0.0, 4.93, 23.84], [-1.24, 3.73, 24.86], [-0.05, 2.3, 43.38], [-4.06, 6.6, 42.67], [-0.97, 4.28, 42.63], [-3.2, 4.33, 43.2], [-0.02, 5.81, 41.14], [-0.7, 1.16, 41.18], [-3.88, 3.45, 41.11], [-3.04, 8.05, 40.92], [-3.18, 4.65, 39.15], [-0.68, 4.59, 39.01], [-3.89, 6.92, 39.0], [0.11, 2.2, 38.97], [-3.18, 8.14, 37.1], [-3.86, 3.46, 37.02], [-0.7, 1.14, 37.01], [0.14, 5.71, 36.92], [0.01, 2.35, 35.08], [-3.85, 6.92, 35.0], [-0.69, 4.61, 34.98], [-3.03, 4.54, 34.9], [0.02, 5.81, 33.06], [-0.66, 1.13, 32.97], [-3.86, 3.45, 32.96], [-3.02, 8.01, 32.87], [-3.16, 4.61, 30.99], [-0.65, 4.65, 30.93], [-3.87, 6.87, 30.97], [0.14, 2.25, 30.85], [-3.1, 8.18, 29.15], [-3.79, 3.39, 28.83], [-0.72, 1.12, 28.95], [0.12, 5.61, 28.73], [-0.02, 2.13, 26.93], [-3.93, 6.98, 27.17], [-0.74, 4.37, 26.71], [-3.06, 4.69, 26.75]], "largest_force_eV_per_A": 0.047}, "notes_on_the_results": {"warnings": ["CoF₂'s d shells can be filled in several ways of nearly equal energy, and no lower one was sought, in the bulk or in a slab. Its gap and the work are less sure for that.", "The joined cell has rearranged, moving an atom of F in CoF₂ by 2.2 Å, and another search could end elsewhere.", "The crystals have begun to react or mix, and the values include that. These atoms have lost at least half of their shortest bonds to their own crystal, and are bonded to the other: 1 F of CoF₂ (from Co to In) and 1 F of CoF₂ (from Co to Al)."]}, "run_times": ["structure search with the learned potential PET-MAD and D3 (108 atoms): 303 s on 16 vCPUs (AMD EPYC).", "r²SCAN+rVV10 potentials and edges of a bulk crystal in our DFT code, 2 runs (4 to 6 atoms): 5 to 6 s each on 16 vCPUs (AMD EPYC).", "HSE06 band edges of a bulk crystal in our DFT code, 2 runs (4 to 6 atoms): 7 to 8 s each on 16 vCPUs (AMD EPYC).", "r²SCAN+rVV10 relaxation of a slab in our DFT code, 3 runs (36 to 108 atoms): 62 to 1,828 s each on 16 vCPUs (Intel Xeon).", "r²SCAN+rVV10 single point of a slab in our DFT code, 3 runs (36 to 108 atoms): 27 to 1,563 s each on 16 vCPUs (Intel Xeon)."]}